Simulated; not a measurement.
{"formula": "MnThTe3", "space_group": "Cmcm", "property": "altermagnetism and spin splitting", "method": {"name": "r²SCAN+rVV10", "program": "dft", "known_error": "Its classing of a given order agreed with a second analysis for all 137 antiferromagnets in our tests, so it is as sure as the calculated order and structure."}, "notes": ["The values leave out spin–orbit coupling.", "The remaining notes are on the crystal's structure and ground state.", "Without a U, the gap in r²SCAN+rVV10 of a compound with moments on an open d shell can be several times too narrow.", "With spin–orbit coupling a gap in r²SCAN+rVV10 is usually too narrow, so it needn't be nearer the real one than the gap without.", "r²SCAN+rVV10 can choose the wrong magnetic order, or give one to a crystal that really has none."], "caution": "The crystal's structure or ground state is in some doubt; see the notes after the results.", "values": {"is_altermagnet": false, "largest_spin_moment_within_a_sphere_μB": 4.35, "best_other_order_less_best_altermagnet_meV_per_magnetic_atom": -2.0}, "structure": {"cell": {"a": 4.295, "b": 13.674, "c": 10.011}, "sites": [["Mn", "4a", 0, 0, 0], ["Th", "4c", 0, 0.2484, 0.25], ["Te", "4c", 0, 0.9187, 0.25], ["Te", "8f", 0, 0.3565, 0.5557]], "relaxed_in": "r²SCAN+rVV10", "starting_structure": "a guess, made by putting other elements into another crystal's structure, and relaxing or resizing it with learned potentials"}, "ground_state": {"method": "r²SCAN+rVV10", "program": "dft", "energy_above_hull_meV_per_atom": 0, "magnetic_order": "antiferromagnetic"}, "notes_on_the_results": {"notes": ["In the calculated order, spins are opposed in all of the Mn–Mn pairs at 4.30 Å and in all at 5.01 Å. The real crystal's pattern can be another.", "It isn't an altermagnet, since a translation takes one spin's atoms to the other's, which makes the two spins' bands the same at every k-point. Of the orders that were searched, the best altermagnet lies 2 meV per Mn higher. That compares the best order of each sort on the structure and k-points of the search's rougher runs, and so leaves out what each gains by relaxing.", "The remaining notes are on the crystal's structure and ground state.", "The ground state's band edges weren't searched for again with spin–orbit coupling, so its gap with that may be too wide."]}}